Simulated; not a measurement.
{"formula": "In2GeS4", "space_group": "Pnma", "property": "infrared spectrum", "method": {"name": "r²SCAN, from the harmonic vibrations at Γ and the Born charges", "program": "dft", "known_error": "In our tests of r²SCAN on 200 measured infrared and Raman lines of 41 crystals, half of the frequencies were within 1.6% and nine in ten within 7%, soft ones worst, but no intensity was compared with a measurement."}, "notes": ["By symmetry, the optical modes are 14Ag + 7B1g + 14B2g + 7B3g, seen in Raman spectra alone; 13B1u + 6B2u + 13B3u, seen in infrared spectra alone; and 7Au, seen in neither.", "Only a few kinds of bond are examined in naming a mode's motion, so it may also stretch others.", "The lines are at their harmonic, transverse frequencies. Stability away from Γ wasn't calculated. Intensities are areas, averaged over directions and for a mole of the formula as it's written. A relative one has the largest as 100, and is null where symmetry forbids the line. Brackets give the direction of the field that is absorbed. Only the main shares of the kinetic energy are given."], "caution": "Some of these results are doubtful; see the notes after them.", "values": {"infrared_active_lines": 32, "strongest_line_cm-1": 177, "its_intensity_km_per_mol": 710, "total_intensity_km_per_mol": 3293, "highest_polar_longitudinal_frequency_cm-1": 342, "lines": [{"frequency_cm-1": 36, "symmetry": "Au", "relative_intensity": null, "raman_active": false, "kinetic_energy": "In 67%, S 23%"}, {"frequency_cm-1": 42, "symmetry": "Ag", "relative_intensity": null, "raman_active": true, "kinetic_energy": "In 74%, S 21%"}, {"frequency_cm-1": 43, "symmetry": "B3u (∥ a)", "relative_intensity": 0, "raman_active": false, "kinetic_energy": "In 62%, S 21%, Ge 17%"}, {"frequency_cm-1": 49, "symmetry": "Au", "relative_intensity": null, "raman_active": false, "kinetic_energy": "Ge 60%, In 22%, S 18%"}, {"frequency_cm-1": 50, "symmetry": "B1g", "relative_intensity": null, "raman_active": true, "kinetic_energy": "In 73%, S 16%"}, {"frequency_cm-1": 51, "symmetry": "B1u (∥ c)", "relative_intensity": 0, "raman_active": false, "kinetic_energy": "In 63%, S 26%"}, {"frequency_cm-1": 52, "symmetry": "B2u (∥ b)", "relative_intensity": 0, "raman_active": false, "kinetic_energy": "In 68%, S 19%"}, {"frequency_cm-1": 52, "symmetry": "B3g", "relative_intensity": null, "raman_active": true, "kinetic_energy": "In 84%, S 16%"}, {"frequency_cm-1": 55, "symmetry": "B2g", "relative_intensity": null, "raman_active": true, "kinetic_energy": "In 58%, Ge 22%, S 20%"}, {"frequency_cm-1": 55, "symmetry": "Ag", "relative_intensity": null, "raman_active": true, "kinetic_energy": "Ge 40%, In 40%, S 20%"}, {"frequency_cm-1": 60, "symmetry": "B2u (∥ b)", "relative_intensity": 2, "raman_active": false, "kinetic_energy": "Ge 51%, In 36%"}, {"frequency_cm-1": 60, "symmetry": "B3g", "relative_intensity": null, "raman_active": true, "kinetic_energy": "Ge 85%"}, {"frequency_cm-1": 61, "symmetry": "Au", "relative_intensity": null, "raman_active": false, "kinetic_energy": "In 72%, S 16%"}, {"frequency_cm-1": 62, "symmetry": "B1g", "relative_intensity": null, "raman_active": true, "kinetic_energy": "Ge 77%"}, {"frequency_cm-1": 63, "symmetry": "B3u (∥ a)", "relative_intensity": 0, "raman_active": false, "kinetic_energy": "In 47%, S 35%, Ge 19%"}, {"frequency_cm-1": 68, "symmetry": "B1u (∥ c)", "relative_intensity": 0, "raman_active": false, "kinetic_energy": "Ge 41%, In 35%, S 24%"}, {"frequency_cm-1": 75, "symmetry": "Ag", "relative_intensity": null, "raman_active": true, "kinetic_energy": "In 62%, Ge 22%, S 16%"}, {"frequency_cm-1": 78, "symmetry": "B2g", "relative_intensity": null, "raman_active": true, "kinetic_energy": "In 70%, S 17%"}, {"frequency_cm-1": 80, "symmetry": "B1g", "relative_intensity": null, "raman_active": true, "kinetic_energy": "In 84%"}, {"frequency_cm-1": 80, "symmetry": "B1u (∥ c)", "relative_intensity": 2, "raman_active": false, "kinetic_energy": "In 72%, S 23%"}, {"frequency_cm-1": 81, "symmetry": "B2g", "relative_intensity": null, "raman_active": true, "kinetic_energy": "In 64%, S 23%"}, {"frequency_cm-1": 81, "symmetry": "B3g", "relative_intensity": null, "raman_active": true, "kinetic_energy": "In 82%"}, {"frequency_cm-1": 86, "symmetry": "B3u (∥ a)", "relative_intensity": 0, "raman_active": false, "kinetic_energy": "In 65%, S 25%"}, {"frequency_cm-1": 106, "symmetry": "B2g", "relative_intensity": null, "raman_active": true, "kinetic_energy": "Ge 49%, S 30%, In 21%"}, {"frequency_cm-1": 106, "symmetry": "B3u (∥ a)", "relative_intensity": 0, "raman_active": false, "kinetic_energy": "Ge 50%, S 25%, In 25%"}, {"frequency_cm-1": 109, "symmetry": "B1u (∥ c)", "relative_intensity": 0, "raman_active": false, "kinetic_energy": "Ge 48%, In 27%, S 25%"}, {"frequency_cm-1": 113, "symmetry": "Ag", "relative_intensity": null, "raman_active": true, "kinetic_energy": "In 63%, S 21%, Ge 16%"}, {"frequency_cm-1": 118, "symmetry": "Ag", "relative_intensity": null, "raman_active": true, "kinetic_energy": "Ge 43%, In 29%, S 29%"}, {"frequency_cm-1": 121, "symmetry": "B2g", "relative_intensity": null, "raman_active": true, "kinetic_energy": "In 41%, Ge 37%, S 22%"}, {"frequency_cm-1": 125, "symmetry": "B3u (∥ a)", "relative_intensity": 0, "raman_active": false, "kinetic_energy": "In 48%, Ge 31%, S 21%"}, {"frequency_cm-1": 133, "symmetry": "B1u (∥ c)", "relative_intensity": 1, "raman_active": false, "kinetic_energy": "In 54%, Ge 26%, S 20%"}, {"frequency_cm-1": 141, "symmetry": "Ag", "relative_intensity": null, "raman_active": true, "kinetic_energy": "S 43%, Ge 29%, In 27%"}, {"frequency_cm-1": 144, "symmetry": "B2g", "relative_intensity": null, "raman_active": true, "kinetic_energy": "In 56%, Ge 22%, S 22%"}, {"frequency_cm-1": 172, "symmetry": "B1u (∥ c)", "relative_intensity": 25, "raman_active": false, "kinetic_energy": "S 75%, In 24%", "motion": "stretches In–S"}, {"frequency_cm-1": 175, "symmetry": "B2g", "relative_intensity": null, "raman_active": true, "kinetic_energy": "S 67%, In 31%"}, {"frequency_cm-1": 177, "symmetry": "B2u (∥ b)", "relative_intensity": 100, "raman_active": false, "kinetic_energy": "S 79%, Ge 16%", "motion": "stretches Ge–S and In–S"}, {"frequency_cm-1": 179, "symmetry": "Au", "relative_intensity": null, "raman_active": false, "kinetic_energy": "S 87%"}, {"frequency_cm-1": 180, "symmetry": "Ag", "relative_intensity": null, "raman_active": true, "kinetic_energy": "S 57%, In 40%"}, {"frequency_cm-1": 180, "symmetry": "B3u (∥ a)", "relative_intensity": 15, "raman_active": false, "kinetic_energy": "S 78%, In 20%", "motion": "stretches In–S"}, {"frequency_cm-1": 181, "symmetry": "B1g", "relative_intensity": null, "raman_active": true, "kinetic_energy": "S 94%", "motion": "stretches In–S"}, {"frequency_cm-1": 183, "symmetry": "B3g", "relative_intensity": null, "raman_active": true, "kinetic_energy": "S 95%", "motion": "stretches In–S"}, {"frequency_cm-1": 188, "symmetry": "B2u (∥ b)", "relative_intensity": 25, "raman_active": false, "kinetic_energy": "S 97%"}, {"frequency_cm-1": 194, "symmetry": "Au", "relative_intensity": null, "raman_active": false, "kinetic_energy": "S 94%", "motion": "stretches Ge–S"}, {"frequency_cm-1": 220, "symmetry": "B3u (∥ a)", "relative_intensity": 29, "raman_active": false, "kinetic_energy": "S 77%, In 16%", "motion": "stretches In–S"}, {"frequency_cm-1": 221, "symmetry": "Au", "relative_intensity": null, "raman_active": false, "kinetic_energy": "S 76%, In 23%", "motion": "stretches In–S"}, {"frequency_cm-1": 222, "symmetry": "B1u (∥ c)", "relative_intensity": 66, "raman_active": false, "kinetic_energy": "S 83%", "motion": "stretches In–S"}, {"frequency_cm-1": 222, "symmetry": "B2u (∥ b)", "relative_intensity": 41, "raman_active": false, "kinetic_energy": "S 77%, In 23%", "motion": "stretches In–S"}, {"frequency_cm-1": 224, "symmetry": "B2g", "relative_intensity": null, "raman_active": true, "kinetic_energy": "S 82%, In 15%", "motion": "stretches In–S"}, {"frequency_cm-1": 230, "symmetry": "Ag", "relative_intensity": null, "raman_active": true, "kinetic_energy": "S 84%", "motion": "stretches In–S"}, {"frequency_cm-1": 236, "symmetry": "B1u (∥ c)", "relative_intensity": 1, "raman_active": false, "kinetic_energy": "S 62%, Ge 30%"}, {"frequency_cm-1": 237, "symmetry": "B3g", "relative_intensity": null, "raman_active": true, "kinetic_energy": "S 90%", "motion": "stretches Ge–S"}, {"frequency_cm-1": 239, "symmetry": "B3u (∥ a)", "relative_intensity": 1, "raman_active": false, "kinetic_energy": "S 65%, Ge 28%"}, {"frequency_cm-1": 243, "symmetry": "B1g", "relative_intensity": null, "raman_active": true, "kinetic_energy": "S 92%", "motion": "stretches Ge–S"}, {"frequency_cm-1": 245, "symmetry": "Ag", "relative_intensity": null, "raman_active": true, "kinetic_energy": "S 70%, In 18%", "motion": "stretches In–S"}, {"frequency_cm-1": 245, "symmetry": "B2g", "relative_intensity": null, "raman_active": true, "kinetic_energy": "S 88%"}, {"frequency_cm-1": 246, "symmetry": "B1u (∥ c)", "relative_intensity": 9, "raman_active": false, "kinetic_energy": "S 86%", "motion": "stretches In–S"}, {"frequency_cm-1": 248, "symmetry": "B1g", "relative_intensity": null, "raman_active": true, "kinetic_energy": "S 87%", "motion": "stretches In–S"}, {"frequency_cm-1": 250, "symmetry": "B3g", "relative_intensity": null, "raman_active": true, "kinetic_energy": "S 88%", "motion": "stretches In–S"}, {"frequency_cm-1": 253, "symmetry": "B3u (∥ a)", "relative_intensity": 84, "raman_active": false, "kinetic_energy": "S 79%, In 18%", "motion": "stretches In–S"}, {"frequency_cm-1": 255, "symmetry": "Ag", "relative_intensity": null, "raman_active": true, "kinetic_energy": "S 78%", "motion": "stretches In–S"}, {"frequency_cm-1": 262, "symmetry": "Ag", "relative_intensity": null, "raman_active": true, "kinetic_energy": "S 88%"}, {"frequency_cm-1": 273, "symmetry": "B1u (∥ c)", "relative_intensity": 16, "raman_active": false, "kinetic_energy": "S 88%", "motion": "stretches In–S"}, {"frequency_cm-1": 275, "symmetry": "B3u (∥ a)", "relative_intensity": 0, "raman_active": false, "kinetic_energy": "S 81%", "motion": "stretches In–S and Ge–S"}, {"frequency_cm-1": 280, "symmetry": "B2g", "relative_intensity": null, "raman_active": true, "kinetic_energy": "S 82%", "motion": "stretches Ge–S"}, {"frequency_cm-1": 284, "symmetry": "B3u (∥ a)", "relative_intensity": 0, "raman_active": false, "kinetic_energy": "S 83%", "motion": "stretches In–S"}, {"frequency_cm-1": 295, "symmetry": "B2g", "relative_intensity": null, "raman_active": true, "kinetic_energy": "S 92%", "motion": "stretches In–S"}, {"frequency_cm-1": 298, "symmetry": "Au", "relative_intensity": null, "raman_active": false, "kinetic_energy": "S 85%", "motion": "stretches In–S"}, {"frequency_cm-1": 298, "symmetry": "B1u (∥ c)", "relative_intensity": 0, "raman_active": false, "kinetic_energy": "S 83%", "motion": "stretches In–S"}, {"frequency_cm-1": 298, "symmetry": "B1g", "relative_intensity": null, "raman_active": true, "kinetic_energy": "S 85%", "motion": "stretches In–S"}, {"frequency_cm-1": 300, "symmetry": "Ag", "relative_intensity": null, "raman_active": true, "kinetic_energy": "S 94%", "motion": "stretches In–S"}, {"frequency_cm-1": 300, "symmetry": "B2u (∥ b)", "relative_intensity": 28, "raman_active": false, "kinetic_energy": "S 85%", "motion": "stretches In–S"}, {"frequency_cm-1": 301, "symmetry": "B3g", "relative_intensity": null, "raman_active": true, "kinetic_energy": "S 86%", "motion": "stretches In–S"}, {"frequency_cm-1": 306, "symmetry": "B2g", "relative_intensity": null, "raman_active": true, "kinetic_energy": "S 79%", "motion": "stretches In–S"}, {"frequency_cm-1": 313, "symmetry": "B3u (∥ a)", "relative_intensity": 0, "raman_active": false, "kinetic_energy": "S 95%", "motion": "stretches In–S"}, {"frequency_cm-1": 319, "symmetry": "B2g", "relative_intensity": null, "raman_active": true, "kinetic_energy": "S 89%", "motion": "stretches In–S"}, {"frequency_cm-1": 322, "symmetry": "Ag", "relative_intensity": null, "raman_active": true, "kinetic_energy": "S 89%", "motion": "stretches In–S"}, {"frequency_cm-1": 323, "symmetry": "B1u (∥ c)", "relative_intensity": 2, "raman_active": false, "kinetic_energy": "S 81%", "motion": "stretches In–S"}, {"frequency_cm-1": 329, "symmetry": "B1u (∥ c)", "relative_intensity": 11, "raman_active": false, "kinetic_energy": "S 92%", "motion": "stretches In–S"}, {"frequency_cm-1": 334, "symmetry": "Ag", "relative_intensity": null, "raman_active": true, "kinetic_energy": "S 89%", "motion": "stretches In–S"}, {"frequency_cm-1": 340, "symmetry": "B2g", "relative_intensity": null, "raman_active": true, "kinetic_energy": "S 86%", "motion": "stretches In–S"}, {"frequency_cm-1": 342, "symmetry": "B3u (∥ a)", "relative_intensity": 0, "raman_active": false, "kinetic_energy": "S 85%", "motion": "stretches In–S"}]}, "structure": {"cell": {"a": 12.707, "b": 3.891, "c": 12.839}, "sites": [["In", "4c", 0.0711, 0.25, 0.0955], ["In", "4c", 0.1247, 0.25, 0.6371], ["Ge", "4c", 0.3189, 0.25, 0.8662], ["S", "4c", 0.0889, 0.25, 0.4478], ["S", "4c", 0.265, 0.25, 0.1877], ["S", "4c", 0.3803, 0.25, 0.4741], ["S", "4c", 0.4673, 0.25, 0.7421]], "relaxed_in": "r²SCAN", "starting_structure": "a guess, made by putting other elements into another crystal's structure, and relaxing or resizing it with learned potentials"}, "ground_state": {"method": "r²SCAN", "program": "dft", "energy_above_hull_meV_per_atom": 43, "magnetic_order": "none"}, "notes_on_the_results": {"notes": ["The second strongest line, at 253 cm⁻¹, is 84% as strong as the strongest, so a small error could make them change places.", "The Born charges, as means over directions and each element's atoms, are 3.52 for In, 2.74 for Ge and −2.44 for S. A line's dipole needn't follow from the mean Born charges, since their principal values run from 2.85 to 4.11 for In, from 1.89 to 3.91 for Ge and from −3.46 to −1.38 for S.", "The remaining notes are on the crystal's structure and ground state.", "At its size, the gap in r²SCAN is typically 20 to 40% too narrow, by our tests, and can be under half the real one."]}, "run_times": {"this_property": ["r²SCAN DFPT Γ-point phonons, permittivity and Born charges with their ground state (28 atoms, 40 k-points, 176-point k-mesh for the density and further k-points of its own for the field's response): 5.3 min on 16 vCPUs (AMD EPYC)."]}}